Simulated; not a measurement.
{"title": "Ordered monolayers of R–PO(OH)₂ (R = biphenyl-4-yl) on bare Mo(110)", "method": "Plane-wave PAW DFT in VASP 6.6.1, at 0 K with no vibrations. rev-vdW-DF2 relaxed the structures, and r²SCAN+rVV10, optB88-vdW and BEEF-vdW are single points on those. The three vdW-DFs use VASP's recommended PAW datasets at 500 eV, and r²SCAN+rVV10 harder ones at 600 eV. The single points have real-space projectors, a dipole correction and on a metal a finer mesh of k-points than the relaxations. Smearing is Gaussian, of 0.15 eV on a metal and otherwise 0.03, and energies are extrapolated to none. At each density, rigid molecules with extended chains were packed from random starts, the learned potential PET-MAD-S with D3 relaxed and varied the best of those, and DFT relaxed the lowest few. The free molecule is the lowest of up to four conformers, with its chain extended. A second search on the potential began from the lowest arrangements of the heads and their protons that it had found with ethyl tails.", "known_errors": "This kind of calculation missed our marks against measured monolayers, each of which was compared at its measured density, or else at the one with the lowest energy per molecule. For 33 layers the change of work function was off by 0.5 to 0.6 eV (69 to 87%, by the functional), mostly too negative, which is about as poor as guessing one value. Only 8 of those were measured from a clean face, and there rev-vdW-DF2 was off by 0.4 eV (56%). The tilts of 22 were off by 23° (109%), mostly too large. The thicknesses of 13 were off by 18%, and the densities of 18 by 19%, both mostly too small. The energies are unchecked. A second, harder search of 55 random layers found a packing over 0.1 eV lower for 3 of them, by up to 0.3 eV (16%). It moved their changes of work function, which depend strongly on the packing, by about 0.14 eV (12%) on average, and by up to 1.6 eV. Finer k-points moved 16 layers' energies by at most 0.02 eV (0.3% on average). The layer is a perfect crystal with at most three molecules in its cell, on a flat face. So small a cell can space the heads unevenly, which overstates a layer's crowding. A real layer has disordered chains, domains and pinholes, and may rebuild the face, as thiolates do on Cu, Ag and Au by binding adatoms. The search started from the stated form of the head, with acidic protons free to move, so another form may be lower. No barrier to forming the layer, or to its falling apart, was calculated. The energies leave out the entropy that a gas loses on binding, and any solvent, so they don't by themselves say which density forms. ", "face": {"name": "bare Mo(110)", "made": "The slab was cut from the bulk crystal, with 4 atomic layers. The lowest 2 are held at the bulk's places. It keeps the lattice constants of r²SCAN+rVV10, and was relaxed again in each layer's own cell."}, "molecule": {"formula": "C₁₂H₁₁O₃P", "smiles": "OP(=O)(O)c1ccc(cc1)c1ccccc1", "R": "biphenyl-4-yl"}, "equation": "R–PO(OH)₂ → RPO₃H* + ½ H₂", "notation": "* marks what is on the face, and a negative energy is downhill from the clean face and the gas. A tilt is from the face's normal, and the thickness runs from the clean face's highest atom to each molecule's highest, both other than H, and is averaged over the cell's molecules. The change of work function is that of the vacuum level over the face, against that under the slab.", "layers": [{"molecules_per_nm²": 4.77, "area_per_molecule_Å²": 21.0, "molecules_in_the_cell": 2, "k_points": "5×8", "energy_of_the_equation_per_molecule_eV": {"rev-vdW-DF2": -3.61, "r²SCAN+rVV10": -3.85, "optB88-vdW": -3.98, "BEEF-vdW": -2.79}, "energy_per_area_in_rev-vdW-DF2_eV_per_nm²": -17.2, "change_of_work_function_eV": {"rev-vdW-DF2": -2.39, "r²SCAN+rVV10": -2.54, "optB88-vdW": -2.36, "BEEF-vdW": -2.26}, "work_function_of_the_clean_slab_eV": {"rev-vdW-DF2": 4.83, "r²SCAN+rVV10": 4.76, "optB88-vdW": 4.85, "BEEF-vdW": 4.79}, "tilt_of_each_tail_degrees": [10, 10], "thickness_Å": 11.6, "each_molecule's_bonds_to_the_face_Å": ["O–Mo 2.18, O–Mo 2.22, O–Mo 2.40", "O–Mo 2.20, O–Mo 2.24, O–Mo 2.28"], "packings_relaxed_with_the_potential": 237, "DFT's_other_packings_above_it_eV_per_molecule": [0.07]}, {"molecules_per_nm²": 4.09, "area_per_molecule_Å²": 24.5, "molecules_in_the_cell": 2, "k_points": "4×9", "energy_of_the_equation_per_molecule_eV": {"rev-vdW-DF2": -3.36, "r²SCAN+rVV10": -3.6, "optB88-vdW": -3.7, "BEEF-vdW": -2.77}, "energy_per_area_in_rev-vdW-DF2_eV_per_nm²": -13.7, "change_of_work_function_eV": {"rev-vdW-DF2": -2.45, "r²SCAN+rVV10": -2.6, "optB88-vdW": -2.4, "BEEF-vdW": -2.28}, "work_function_of_the_clean_slab_eV": {"rev-vdW-DF2": 4.84, "r²SCAN+rVV10": 4.77, "optB88-vdW": 4.85, "BEEF-vdW": 4.8}, "tilt_of_each_tail_degrees": [18, 7], "thickness_Å": 11.5, "each_molecule's_bonds_to_the_face_Å": ["O–Mo 2.16, O–Mo 2.17, O–Mo 2.56", "O–Mo 2.16, O–Mo 2.25, O–Mo 2.37"], "packings_relaxed_with_the_potential": 238, "DFT's_other_packings_above_it_eV_per_molecule": [0.02, 0.06, 0.08, 0.1]}, {"molecules_per_nm²": 3.58, "area_per_molecule_Å²": 28.0, "molecules_in_the_cell": 1, "k_points": "7×9", "energy_of_the_equation_per_molecule_eV": {"rev-vdW-DF2": -3.34, "r²SCAN+rVV10": -3.55, "optB88-vdW": -3.71, "BEEF-vdW": -2.72}, "energy_per_area_in_rev-vdW-DF2_eV_per_nm²": -12.0, "change_of_work_function_eV": {"rev-vdW-DF2": -1.86, "r²SCAN+rVV10": -1.96, "optB88-vdW": -1.84, "BEEF-vdW": -1.74}, "work_function_of_the_clean_slab_eV": {"rev-vdW-DF2": 4.83, "r²SCAN+rVV10": 4.76, "optB88-vdW": 4.84, "BEEF-vdW": 4.79}, "tilt_of_each_tail_degrees": [41], "thickness_Å": 9.8, "each_molecule's_bonds_to_the_face_Å": ["O–Mo 2.22, O–Mo 2.23, O–Mo 2.37"], "packings_relaxed_with_the_potential": 237, "DFT's_other_packings_above_it_eV_per_molecule": [0.06, 0.13]}], "between_the_densities": {"molecules_per_nm²_with_the_lowest_energy_per_molecule": {"rev-vdW-DF2": 4.77, "r²SCAN+rVV10": 4.77, "optB88-vdW": 4.77, "BEEF-vdW": 4.77}, "one_density_is_within_0.05_eV_of_the_lowest_in_every_method": true, "energy_of_each_added_molecule_eV": {"from 3.58 to 4.09 per nm²": {"rev-vdW-DF2": -3.5, "r²SCAN+rVV10": -3.9, "optB88-vdW": -3.6, "BEEF-vdW": -3.1}, "from 4.09 to 4.77 per nm²": {"rev-vdW-DF2": -5.1, "r²SCAN+rVV10": -5.4, "optB88-vdW": -5.7, "BEEF-vdW": -2.9}}, "note": "An added molecule's energy is a small difference between two layers, which magnifies their errors several times."}, "structure_of_one_layer": {"molecules_per_nm²": 4.77, "cell_Å": [[0.0, 7.701, 0.0], [-5.446, 0.0, 0.0], [0.0, 0.0, 36.0]], "atoms_Å": ["Mo -1.82 1.28 1.00 held", "Mo -0.91 2.57 3.22 held", "Mo 0.00 3.85 5.47", "Mo -4.54 5.12 7.65", "Mo -2.72 3.85 1.00 held", "Mo -1.82 5.13 3.22 held", "Mo -0.91 6.42 5.47", "Mo -0.04 -0.03 7.67", "Mo -3.63 6.42 1.00 held", "Mo -2.72 0.00 3.22 held", "Mo -1.81 1.28 5.45", "Mo -0.87 2.58 7.67", "Mo -4.54 1.28 1.00 held", "Mo -3.63 2.57 3.22 held", "Mo -2.71 3.85 5.46", "Mo -1.81 5.15 7.61", "Mo 0.00 3.85 1.00 held", "Mo -4.54 5.13 3.22 held", "Mo -3.65 6.42 5.45", "Mo -2.78 0.02 7.60", "Mo -0.91 6.42 1.00 held", "Mo 0.00 0.00 3.22 held", "Mo -4.54 1.28 5.45", "Mo -3.59 2.56 7.57", "O -2.85 7.82 9.82", "P -1.63 7.04 10.36", "O -0.27 7.47 9.83", "O -1.93 5.49 9.99", "C -1.64 7.19 12.14", "C -2.72 6.73 12.91", "C -2.74 6.95 14.29", "C -1.70 7.65 14.94", "C -0.62 8.08 14.15", "C -0.59 7.86 12.78", "C -1.73 7.91 16.40", "C -0.70 8.65 17.03", "C -0.72 8.91 18.40", "C -1.76 8.43 19.19", "C -2.79 7.69 18.59", "C -2.77 7.44 17.22", "H -2.94 5.24 10.07", "H -3.56 6.21 12.44", "H -3.60 6.58 14.85", "H 0.22 8.62 14.59", "H 0.26 8.21 12.18", "H 0.13 9.05 16.45", "H 0.09 9.49 18.84", "H -1.78 8.63 20.27", "H -3.62 7.31 19.19", "H -3.59 6.85 16.81", "O -6.10 2.78 9.85", "P -4.78 3.36 10.34", "O -4.42 4.80 9.86", "O -3.53 2.49 9.85", "C -4.72 3.40 12.13", "C -5.77 4.03 12.81", "C -5.70 4.23 14.18", "C -4.59 3.79 14.94", "C -3.57 3.12 14.24", "C -3.62 2.93 12.86", "C -4.51 4.06 16.40", "C -5.51 4.80 17.06", "C -5.45 5.06 18.42", "C -4.38 4.57 19.18", "C -3.38 3.83 18.55", "C -3.44 3.58 17.18", "H -3.34 1.48 10.04", "H -6.64 4.39 12.25", "H -6.54 4.74 14.66", "H -2.69 2.74 14.77", "H -2.79 2.43 12.36", "H -6.36 5.21 16.50", "H -6.24 5.65 18.89", "H -4.33 4.77 20.26", "H -2.53 3.45 19.12", "H -2.64 2.98 16.74"]}, "run_times": ["rev-vdW-DF2 relaxation of a molecule in VASP, with the learned potential PET-MAD-S choosing the steps, 3 runs (27 atoms): 525 to 1,001 s each on 32 vCPUs (AMD EPYC).", "single points of a molecule in VASP, in rev-vdW-DF2, optB88-vdW, BEEF-vdW (27 atoms): 571 s on 32 vCPUs (AMD EPYC).", "single points of a molecule in VASP, in r²SCAN+rVV10 (27 atoms): 366 s on 32 vCPUs (AMD EPYC).", "rev-vdW-DF2 relaxation of a molecule in VASP, with the learned potential PET-MAD-S choosing the steps (2 atoms): 160 s on 8 vCPUs (AMD EPYC).", "single points of a molecule in VASP, in rev-vdW-DF2, optB88-vdW, BEEF-vdW (2 atoms): 206 s on 8 vCPUs (AMD EPYC).", "single points of a molecule in VASP, in r²SCAN+rVV10 (2 atoms): 183 s on 8 vCPUs (AMD EPYC).", "search over packings with the learned potential PET-MAD-S and D3, 12 runs (48 to 80 atoms): 337 to 1,403 s each on 32 vCPUs (AMD EPYC, Intel Xeon).", "rev-vdW-DF2 relaxation in VASP, with the learned potential PET-MAD-S choosing the steps, 9 runs (76 to 80 atoms): 1,235 to 2,644 s each on 32 vCPUs (AMD EPYC, Intel Xeon).", "rev-vdW-DF2 relaxation in VASP, with the learned potential PET-MAD-S choosing the steps, 14 runs (16 to 42 atoms): 856 to 3,327 s each on 16 vCPUs (AMD EPYC, Intel Xeon).", "single points in VASP, in rev-vdW-DF2, optB88-vdW, BEEF-vdW, 3 runs (76 to 80 atoms): 2,695 to 4,696 s each on 32 vCPUs (AMD EPYC).", "single points in VASP, in r²SCAN+rVV10, 6 runs (16 to 80 atoms): 3,143 to 7,169 s each on 32 vCPUs (AMD EPYC, Intel Xeon).", "single points in VASP, in rev-vdW-DF2, with spin, 2 runs (76 to 80 atoms): 1,401 to 1,591 s each on 32 vCPUs (AMD EPYC).", "single points in VASP, in rev-vdW-DF2, optB88-vdW, BEEF-vdW, 7 runs (16 to 42 atoms): 1,659 to 5,323 s each on 16 vCPUs (AMD EPYC, Intel Xeon).", "search over packings with the learned potential PET-MAD-S and D3, 6 runs (28 to 42 atoms): 174 to 571 s each on 16 vCPUs (AMD EPYC, Intel Xeon).", "single points in VASP, in rev-vdW-DF2, with spin (42 atoms): 1,010 s on 16 vCPUs (AMD EPYC)."]}